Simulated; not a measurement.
{"material": "P4/nmm NdOBr(001) on F-43m AlSb(100)", "family": "junctions of semiconductors and insulators", "design": {"substrate": "AlSb", "film": "NdOBr", "fit": 1}, "method": "One abrupt interface between two stoichiometric slabs in vacuum, at 0 K, with the film strained to the substrate. Indices are on the axes of each space group's standard setting. Each crystal was relaxed beforehand in r²SCAN+rVV10 in VASP. The learned potential PET-MAD ranked its faces and endings, and with D3 chose the arrangement, and but for magnetic metals and some other magnets set the film's thinning and inner displacements and each slab's far face, which DFT holds as they are. r²SCAN+rVV10 in our DFT code (PAW, 480 eV, dipole correction) relaxed up to 6 Å on each side of the interface, and the same atoms of each slab alone, for up to three pairs of endings. The values are those of the pair with the highest work of separation less the cost of its two cuts, which is the potential's less what the bare slabs gain in DFT. Band edges are those of the unstrained bulk crystals in HSE06, plus any spin–orbit shift from r²SCAN in VASP, lined up by the atoms' potentials in each slab's middle, and followed to the interface along any field there.", "check_against_measurements": {"summary": "The valence offsets were compared with published measurements on 103 pairs, whatever face was measured, and the conduction offsets on 40, many of them derived from measured gaps. They were 0.91 and 0.93 eV off (root mean square). Half of the valence offsets were within 0.38 eV, but 19 missed by over 1 eV, and the worst by 3.9 eV. Sorted afterwards, those with a face that is said to be made neutral by a partly filled plane, or with a warning of a field, did no better than predicting no change, and those with a gap of over 6 eV were about 1.2 eV off. The work and the dipole are unchecked. About a fifth of the library was added after this comparison: most of its magnets, ordered alloys and semimetals, every crystal of over 24 atoms, and those with Pr, Nd or a noble gas.", "properties": {"valence offset": {"bar": "missed, with a mean error in a change of 0.92 eV, against a bar of 0.35 and 1.76 for predicting no change", "least_change_taken_as_resolved": "0.95 eV"}, "conduction offset": {"bar": "missed, with a mean error in a change of 0.70 eV, against a bar of 0.35 and 1.42 for predicting no change", "least_change_taken_as_resolved": "0.95 eV"}}}, "known_limit": "Our DFT code often warns that a k-mesh, which is shifted off Γ, lacks the crystal's symmetry. For 107 bulk crystals with that warning, the HSE06 gaps were within 0.1 eV of VASP's. Its effect on the slabs is untested.", "warnings": ["The 4f electrons of Nd are held in the core, as for a trivalent atom, by pslibrary's PAW files with an added f projector that was set by agreement with VASP.", "In real NdOBr, 4f levels can lie inside this gap, which may then be narrower by half an eV or more, and neither code has them.", "Nothing tests how far the two crystals would react in time, or whether this interface could be grown. Other faces, endings or oxygen contents can give very different values."], "caution": "Some of these results are doubtful; see the notes after them.", "substrate": {"formula": "AlSb", "space_group": "F-43m", "lattice_lengths_A": [6.165, 6.165, 6.165], "face": "(100)", "cells_in_the_ending": 2, "outer_planes_before_relaxing": "Al, Sb₂ at 1.5 Å", "on_the_relaxed_bare_face": "each element's outermost atom lies at a depth of 0.0 Å for Sb and 0.2 Å for Al", "hse06_gap_eV": 1.55, "r2scan_rvv10_gap_without_spin_orbit_coupling_eV": 1.45, "spin_orbit_coupling_included": true, "bare_ionisation_energy_eV": 5.06, "bare_electron_affinity_eV": 3.51}, "film": {"formula": "NdOBr", "space_group": "P4/nmm", "lattice_lengths_A": [4.047, 4.047, 7.501], "face": "(001)", "cells_in_the_ending": 1, "outer_planes_before_relaxing": "Br, Nd at 1.5 Å, O₂ at 2.7 Å", "on_the_relaxed_bare_face": "each element's outermost atom lies at a depth of 0.0 Å for Br, 1.7 Å for Nd and 2.9 Å for O", "note": "The lattice lengths are the unstrained crystal's, and the bare levels the strained film's.", "hse06_gap_eV": 5.5, "r2scan_rvv10_gap_without_spin_orbit_coupling_eV": 4.92, "spin_orbit_coupling_included": true, "bare_ionisation_energy_eV": 7.52, "bare_electron_affinity_eV": 2.02}, "fit": "5 cells of NdOBr(001) on 4 of AlSb(100), with [2-10] along [01-1], in 76.0 Å² and 154 atoms; the film is strained by −3.6% and −3.6% in the plane and +6.7% along its normal", "values": {"valence_offset_eV": -2.63, "conduction_offset_eV": 1.31, "work_of_separation_J_per_m2": 0.18, "shortest_distance_across_A": 3.86, "interface_dipole_eV": -0.17, "alignment": "straddling (type I), with the lower conduction edge in AlSb and the higher valence edge in AlSb"}, "standard_errors": {}, "definitions": {"valence_offset_eV": "The film's valence edge less the substrate's.", "conduction_offset_eV": "The film's conduction edge less the substrate's.", "work_of_separation_J_per_m2": "The energy to part the interface into two relaxed slabs, with the film still strained.", "shortest_distance_across_A": "The shortest distance between an atom of the substrate and one of the film.", "interface_dipole_eV": "How far joining raises the film's levels against the substrate's, from where a common vacuum level puts them."}, "search": ["the learned potential PET-MAD, with D3's dispersion, relaxed 32 placings of 2 pairs of endings, and has a work of separation of 0.16 J/m² for this one", "AlSb(100) is made neutral by a partly filled outer plane, and ends, before relaxing and in 2 cells of its face, in Al, Sb₂ at 1.5 Å", "NdOBr ends, before relaxing and in one cell of its face, in Br, Nd at 1.5 Å, O₂ at 2.7 Å", "the potential has no spin, and was given La in place of Nd"], "other_endings": ["in the same DFT with AlSb ending in Sb, Al₂ at 1.5 Å, which ranks 0.38 J/m² behind: valence offset −1.96 eV, conduction offset +1.98 eV, dipole −0.10 eV and work of separation 0.13 J/m², with a bare ionisation energy of 5.66 eV for AlSb and Br–Sb nearest across (its joined cell's furthest atom, of Al, moved 0.64 Å; less sure, for states deep in a bare slab's gap)"], "bonding": "shortest distance across 3.86 Å (Br–Sb, the film's atom first); contacts within 1.17 times their covalent radii and 0.7 Å of both atoms' shortest: none", "structure": {"cell_A": [[0.0, 8.719, 0.0], [-8.719, 0.0, 0.0], [0.0, 0.0, 61.44]], "symbols": "Al Sb Sb Al Al Sb Sb Al Al Sb Sb Al Al Sb Sb Al Al Sb Sb Al Al Sb Sb Al Al Sb Sb Al Al Sb Sb Al Al Sb Sb Al Al Sb Sb Al Al Sb Sb Al Al Sb Sb Al Al Sb Sb Al Al Sb Sb Al Al Sb Sb Al Al Sb Sb Al Br Nd O O Nd Br Br Nd O O Nd Br Br Nd O O Nd Br Br Nd O O Nd Br Br Nd O O Nd Br Br Nd O O Nd Br Br Nd O O Nd Br Br Nd O O Nd Br Br Nd O O Nd Br Br Nd O O Nd Br Br Nd O O Nd Br Br Nd O O Nd Br Br Nd O O Nd Br Br Nd O O Nd Br Br Nd O O Nd Br", "substrate_atoms": 64, "positions_from_the_learned_potential_A": [[-8.71, 0.04, 7.7], [-6.8, 4.37, 6.96], [-1.9, 4.37, 6.97], [-6.52, 2.19, 8.55], [-2.18, 2.19, 8.55], [-8.71, 2.14, 10.14], [-8.71, 6.58, 10.14], [-0.0, 0.0, 11.68], [-0.0, 4.36, 11.68], [-6.54, 4.36, 13.22], [-2.18, 4.36, 13.22], [-6.54, 2.18, 14.76], [-2.18, 2.18, 14.76], [-8.72, 2.18, 16.3], [-8.72, 6.54, 16.3], [-8.72, 0.0, 17.84], [-8.72, 4.36, 17.84], [-6.54, 4.36, 19.38], [-2.18, 4.36, 19.38], [-6.54, 2.18, 20.92], [-2.18, 2.18, 20.92], [-8.72, 2.18, 22.46], [-8.72, 6.54, 22.46], [-8.72, 0.0, 24.01], [-0.0, 4.36, 24.01], [-6.57, 4.35, 25.55], [-2.15, 4.36, 25.55], [-6.55, 2.17, 27.13], [-2.2, 2.17, 27.13], [-0.02, 1.89, 28.71], [-8.7, 6.81, 28.71], [-0.01, 4.35, 28.03], [-4.35, 4.4, 7.7], [-2.44, 0.01, 6.96], [-6.26, 0.01, 6.97], [-2.16, 6.55, 8.55], [-6.54, 6.55, 8.55], [-4.35, 6.5, 10.14], [-4.35, 2.22, 10.14], [-4.36, 4.36, 11.68], [-4.36, 0.0, 11.68], [-2.18, 0.0, 13.22], [-6.54, 0.0, 13.22], [-2.18, 6.54, 14.76], [-6.54, 6.54, 14.76], [-4.36, 6.54, 16.3], [-4.36, 2.18, 16.3], [-4.36, 4.36, 17.84], [-4.36, 0.0, 17.84], [-2.18, 0.0, 19.38], [-6.54, 0.0, 19.38], [-2.18, 6.54, 20.92], [-6.54, 6.54, 20.92], [-4.36, 6.54, 22.46], [-4.36, 2.18, 22.46], [-4.36, 4.36, 24.01], [-4.36, 0.0, 24.01], [-2.22, 8.71, 25.54], [-6.5, 8.71, 25.54], [-2.17, 6.54, 27.14], [-6.52, 6.53, 27.14], [-4.34, 6.24, 28.73], [-4.37, 2.45, 28.72], [-4.36, 8.7, 28.07], [-5.25, 1.5, 54.48], [-4.37, 4.12, 52.8], [-6.12, 3.25, 51.5], [-3.5, 2.37, 51.5], [-5.25, 1.5, 50.21], [-4.38, 4.12, 48.58], [-5.25, 1.5, 46.27], [-4.38, 4.12, 44.67], [-6.12, 3.25, 43.42], [-3.51, 2.37, 43.42], [-5.25, 1.5, 42.18], [-4.38, 4.12, 40.58], [-5.25, 1.5, 38.26], [-4.37, 4.12, 36.64], [-6.11, 3.25, 35.35], [-3.5, 2.37, 35.34], [-5.24, 1.5, 34.05], [-4.37, 4.13, 32.36], [-1.76, 3.25, 54.48], [-0.89, 5.86, 52.8], [-2.63, 4.99, 51.5], [-0.01, 4.12, 51.5], [-1.76, 3.25, 50.21], [-0.89, 5.86, 48.58], [-1.76, 3.25, 46.27], [-0.89, 5.86, 44.67], [-2.63, 4.99, 43.42], [-0.02, 4.12, 43.42], [-1.76, 3.25, 42.18], [-0.89, 5.86, 40.58], [-1.76, 3.25, 38.26], [-0.89, 5.86, 36.64], [-2.63, 4.99, 35.34], [-0.01, 4.12, 35.35], [-1.76, 3.25, 34.05], [-0.9, 5.85, 32.38], [-3.5, 6.73, 54.48], [-2.63, 0.63, 52.8], [-4.37, 8.48, 51.5], [-1.76, 7.61, 51.5], [-3.5, 6.73, 50.21], [-2.63, 0.63, 48.58], [-3.5, 6.73, 46.27], [-2.63, 0.63, 44.67], [-4.38, 8.48, 43.42], [-1.76, 7.61, 43.42], [-3.5, 6.73, 42.18], [-2.63, 0.63, 40.58], [-3.5, 6.73, 38.26], [-2.63, 0.63, 36.64], [-4.37, 8.48, 35.34], [-1.76, 7.61, 35.34], [-3.5, 6.74, 34.04], [-2.62, 0.63, 32.32], [-0.01, 8.48, 54.48], [-7.86, 2.37, 52.8], [-0.88, 1.5, 51.5], [-6.99, 0.63, 51.5], [-0.02, 8.48, 50.21], [-7.86, 2.37, 48.58], [-0.02, 8.48, 46.27], [-7.86, 2.38, 44.67], [-0.89, 1.5, 43.42], [-6.99, 0.63, 43.42], [-0.02, 8.48, 42.18], [-7.86, 2.37, 40.58], [-0.02, 8.48, 38.26], [-7.86, 2.37, 36.64], [-0.89, 1.5, 35.34], [-6.99, 0.63, 35.34], [-0.01, 8.48, 34.05], [-7.84, 2.38, 32.39], [-6.99, 4.99, 54.48], [-6.12, 7.6, 52.8], [-7.86, 6.73, 51.5], [-5.24, 5.86, 51.5], [-6.99, 4.99, 50.21], [-6.12, 7.61, 48.58], [-6.99, 4.99, 46.27], [-6.12, 7.61, 44.67], [-7.86, 6.73, 43.42], [-5.25, 5.86, 43.42], [-6.99, 4.99, 42.18], [-6.12, 7.61, 40.58], [-6.99, 4.99, 38.26], [-6.12, 7.61, 36.64], [-7.86, 6.74, 35.34], [-5.25, 5.87, 35.34], [-6.99, 4.99, 34.05], [-6.13, 7.61, 32.33]], "relaxed_positions_A": [[-8.71, 0.04, 7.7], [-6.8, 4.37, 6.96], [-1.9, 4.37, 6.97], [-6.52, 2.19, 8.55], [-2.18, 2.19, 8.55], [-8.71, 2.14, 10.14], [-8.71, 6.58, 10.14], [0.0, 0.0, 11.68], [0.0, 4.36, 11.68], [-6.54, 4.36, 13.22], [-2.18, 4.36, 13.22], [-6.54, 2.18, 14.76], [-2.18, 2.18, 14.76], [-8.72, 2.18, 16.3], [-8.72, 6.54, 16.3], [-8.72, 0.0, 17.84], [-8.72, 4.36, 17.84], [-6.54, 4.36, 19.38], [-2.18, 4.36, 19.38], [-6.54, 2.18, 20.92], [-2.18, 2.18, 20.92], [-8.72, 2.18, 22.46], [-8.72, 6.54, 22.46], [-8.72, 0.0, 24.01], [0.0, 4.36, 24.01], [-6.55, 4.36, 25.55], [-2.17, 4.36, 25.55], [-6.55, 2.17, 27.13], [-2.2, 2.17, 27.12], [-0.03, 1.83, 28.75], [-8.69, 6.9, 28.76], [-0.01, 4.36, 28.59], [-4.35, 4.4, 7.7], [-2.44, 0.01, 6.96], [-6.26, 0.01, 6.97], [-2.16, 6.55, 8.55], [-6.54, 6.55, 8.55], [-4.35, 6.5, 10.14], [-4.35, 2.22, 10.14], [-4.36, 4.36, 11.68], [-4.36, 0.0, 11.68], [-2.18, 0.0, 13.22], [-6.54, 0.0, 13.22], [-2.18, 6.54, 14.76], [-6.54, 6.54, 14.76], [-4.36, 6.54, 16.3], [-4.36, 2.18, 16.3], [-4.36, 4.36, 17.84], [-4.36, 0.0, 17.84], [-2.18, 0.0, 19.38], [-6.54, 0.0, 19.38], [-2.18, 6.54, 20.92], [-6.54, 6.54, 20.92], [-4.36, 6.54, 22.46], [-4.36, 2.18, 22.46], [-4.36, 4.36, 24.01], [-4.36, 0.0, 24.01], [-2.19, 8.71, 25.54], [-6.53, 8.72, 25.54], [-2.17, 6.55, 27.13], [-6.52, 6.55, 27.13], [-4.33, 6.18, 28.79], [-4.38, 2.53, 28.78], [-4.35, 8.71, 28.71], [-5.24, 1.5, 54.38], [-4.37, 4.12, 52.7], [-6.11, 3.25, 51.41], [-3.5, 2.38, 51.4], [-5.25, 1.51, 50.11], [-4.37, 4.12, 48.48], [-5.25, 1.5, 46.17], [-4.37, 4.12, 44.57], [-6.12, 3.25, 43.33], [-3.5, 2.38, 43.33], [-5.25, 1.5, 42.08], [-4.37, 4.12, 40.48], [-5.25, 1.5, 38.17], [-4.37, 4.12, 36.56], [-6.12, 3.25, 35.33], [-3.5, 2.37, 35.32], [-5.25, 1.51, 34.08], [-4.38, 4.13, 32.45], [-1.76, 3.25, 54.38], [-0.89, 5.86, 52.7], [-2.63, 4.99, 51.41], [-0.01, 4.12, 51.4], [-1.76, 3.25, 50.11], [-0.89, 5.86, 48.48], [-1.76, 3.25, 46.17], [-0.89, 5.86, 44.57], [-2.63, 4.99, 43.33], [-0.02, 4.12, 43.33], [-1.76, 3.25, 42.08], [-0.89, 5.86, 40.48], [-1.76, 3.25, 38.17], [-0.89, 5.87, 36.56], [-2.63, 4.99, 35.32], [-0.01, 4.12, 35.33], [-1.76, 3.25, 34.08], [-0.9, 5.84, 32.45], [-3.5, 6.74, 54.38], [-2.63, 0.63, 52.7], [-4.37, 8.48, 51.41], [-1.76, 7.61, 51.4], [-3.5, 6.74, 50.11], [-2.63, 0.63, 48.48], [-3.5, 6.74, 46.17], [-2.63, 0.63, 44.57], [-4.37, 8.48, 43.33], [-1.76, 7.61, 43.33], [-3.5, 6.74, 42.08], [-2.63, 0.63, 40.48], [-3.5, 6.74, 38.17], [-2.63, 0.63, 36.56], [-4.37, 8.48, 35.31], [-1.76, 7.61, 35.31], [-3.5, 6.73, 34.08], [-2.62, 0.62, 32.39], [-0.01, 8.48, 54.38], [-7.86, 2.38, 52.7], [-0.88, 1.5, 51.41], [-6.99, 0.63, 51.4], [-0.02, 8.48, 50.11], [-7.86, 2.38, 48.48], [-0.01, 8.48, 46.17], [-7.86, 2.38, 44.57], [-0.89, 1.5, 43.33], [-6.99, 0.63, 43.33], [-0.02, 8.48, 42.08], [-7.86, 2.38, 40.48], [-0.01, 8.48, 38.17], [-7.86, 2.37, 36.56], [-0.89, 1.5, 35.32], [-6.99, 0.63, 35.32], [-0.01, 8.48, 34.08], [-7.84, 2.39, 32.46], [-6.99, 4.99, 54.38], [-6.12, 7.61, 52.7], [-7.86, 6.74, 51.41], [-5.24, 5.86, 51.4], [-6.99, 4.99, 50.11], [-6.12, 7.61, 48.48], [-6.99, 4.99, 46.17], [-6.12, 7.61, 44.57], [-7.86, 6.74, 43.33], [-5.25, 5.86, 43.33], [-6.99, 4.99, 42.08], [-6.12, 7.61, 40.48], [-6.99, 4.99, 38.17], [-6.12, 7.61, 36.56], [-7.86, 6.74, 35.32], [-5.25, 5.87, 35.32], [-6.99, 4.99, 34.09], [-6.13, 7.62, 32.41]], "largest_force_eV_per_A": 0.009}, "notes_on_the_results": {"warnings": ["AlSb's bare levels, and so the dipole, are those of its partly filled plane, and may be far from a real surface's. So may the line-up, where the crystals hardly bond.", "In the slab of NdOBr, the elements' potentials have shifted from the bulk's by amounts that differ by 0.33 eV, and their mean places its edges.", "The joined cell has rearranged, moving an atom of Al in AlSb by 1.6 Å, and another search could end elsewhere.", "Alone, the slab of AlSb has rearranged, moving an atom of Al by 1.6 Å, much as in the joined cell. Its bare levels are that slab's, and the work is measured against it."]}, "run_times": ["structure search with the learned potential PET-MAD and D3 (154 atoms): 199 s on 16 vCPUs (Intel Xeon).", "r²SCAN+rVV10 potentials and edges of a bulk crystal in our DFT code, 2 runs (2 to 6 atoms): 8 to 9 s each on 16 vCPUs (AMD EPYC).", "HSE06 band edges of a bulk crystal in our DFT code (2 atoms): 15 s on 16 vCPUs (AMD EPYC).", "HSE06 band edges of a bulk crystal in our DFT code (6 atoms): 27 s on 16 vCPUs (AMD EPYC).", "r²SCAN+rVV10 relaxation of a slab in our DFT code, 5 runs (64 to 154 atoms): 61 to 988 s each on 16 vCPUs (AMD EPYC, Intel Xeon).", "r²SCAN+rVV10 single point of a slab in our DFT code, 5 runs (64 to 154 atoms): 54 to 603 s each on 16 vCPUs (AMD EPYC, Intel Xeon)."]}